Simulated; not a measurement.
{"formula": "Ra2TeSe", "space_group": "R-3m", "property": "Bader charges", "method": {"name": "r²SCAN+rVV10, with Bader's analysis of the density", "program": "our DFT code", "known_error": "In our tests on over 100 crystals, our DFT code's and VASP's mean charges of an element differed by 0.01 e in the median, and by about 0.3 e at most, in perchlorates, where our DFT code's match a calculation with all the electrons."}, "notes": ["A Bader charge is not an oxidation state: in a salt it's usually smaller, and in an alloy it also counts how the atoms share the space.", "Our own script averages the atoms' charges, and gives any maximum of the density on a bond between two like atoms of a non-metal or metalloid to those atoms.", "The values leave out spin–orbit coupling.", "The remaining notes are on the crystal's structure and ground state.", "Nearly all the compounds of Ra from which the hull is built are copies of like elements' compounds, so a missing competing phase is likelier than usual.", "The gap in r²SCAN+rVV10 is typically 20 to 30% too narrow, by our tests.", "With spin–orbit coupling a gap in r²SCAN+rVV10 is usually too narrow, so it needn't be nearer the real one than the gap without."], "structure": {"cell": {"a": 4.95, "c": 24.321}, "sites": [["Ra", "6c", 0, 0, 0.2451], ["Te", "3a", 0, 0, 0], ["Se", "3b", 0, 0, 0.5]], "relaxed_in": "r²SCAN+rVV10", "starting_structure": "a guess, made by putting other elements into another crystal's structure, with its cell estimated from like compounds, by learned potentials and a fit to DFT's volumes"}, "values": {"mean_charges_e": {"Ra": 1.46, "Te": -1.43, "Se": -1.48}, "mean_basin_volumes_Å3": {"Ra": 34.1, "Te": 56.8, "Se": 46.9}}, "ground_state": {"method": "r²SCAN+rVV10", "program": "our DFT code", "energy_above_hull_meV_per_atom": 11, "magnetic_order": "none"}, "run_times": {"this_property": ["Our DFT code, r²SCAN+rVV10 single point with Bader charges (4 atoms, 256 k-points): 21 s on 4 vCPUs (Intel Xeon)."]}}